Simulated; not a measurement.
{"material": "Fm-3m LaTe(100) on R-3c LaAlO₃(11-20)", "family": "metals on semiconductors and insulators", "design": {"substrate": "LaAlO3", "film": "LaTe", "fit": 1}, "method": "One abrupt interface between two stoichiometric slabs in vacuum, at 0 K, with the film strained to the substrate. Indices are on the axes of each space group's standard setting. Each crystal was relaxed beforehand in r²SCAN+rVV10 in VASP. The learned potential PET-MAD ranked its faces and endings, and with D3 chose the arrangement, and but for magnetic metals and some other magnets set the film's thinning and inner displacements and each slab's far face, which DFT holds as they are. r²SCAN+rVV10 in our DFT code (PAW, 480 eV, dipole correction) relaxed up to 6 Å on each side of the interface, and the same atoms of each slab alone, for up to three pairs of endings. The values are those of the pair with the highest work of separation less the cost of its two cuts, which is the potential's less what the bare slabs gain in DFT. Band edges are those of the unstrained bulk crystals in HSE06, plus any spin–orbit shift from r²SCAN in VASP, lined up by the atoms' potentials in each slab's middle, and followed to the interface along any field there.", "check_against_measurements": {"summary": "The barriers were compared with published measurements on 249 pairs, whatever face was measured and with a pair's two barriers related by its measured gap, and were 0.45 eV off for electrons and 0.53 for holes (root mean square), with the largest misses on wide gaps. Their differences between two substrates under one metal beat predicting none, though for electrons only narrowly without the gaps of over 5 eV, but those between two metals on one substrate didn't: they were 0.44 eV off against 0.38, though 70% of those measured at 0.2 eV or more had the right sign. The works were compared with those of 62 pairs, mostly from liquid drops on ceramics or glass and then raised by 28% (the median by which the solid metals' calculated surface energies exceed their liquids' measured surface tensions), and were 0.76 J/m² too high on average, most of all on nitrides, SiC and diamond, and their differences were worse than predicting none (1.04 against 0.54 J/m²). The dipole is unchecked. Where two metals' barriers were calculated to differ by 0.65 eV or more, the measured difference was typically a third of that, so a ranking of metals is the calculation's, and may not hold in real contacts. The 25 electron barriers that were calculated at 0.6 eV or less, with 1.5 eV or more for holes, were 0.5 eV too low on average. About a fifth of the library was added after this comparison: most of its magnets, ordered alloys and semimetals, every crystal of over 24 atoms, and those with Pr, Nd or a noble gas. Eleven electron barriers with those metals, seven of them Cr's, were then 0.77 eV off, or 0.43 without Cr on BN, which was 2.2 eV too low. Three more were stopped unfinished.", "properties": {"electron barrier": {"bar": "missed, with an error in a change of substrate of 0.63 eV, against a bar of 0.40 and 1.31 for predicting no change", "least_change_taken_as_resolved": "0.65 eV"}, "hole barrier": {"bar": "missed, with an error in a change of substrate of 0.80 eV, against a bar of 0.40 and 1.71 for predicting no change", "least_change_taken_as_resolved": "0.8 eV"}}, "failed": {"a barrier's change between two metals on one substrate": "an error of 0.44 eV, against a bar of 0.40 and 0.38 for predicting no change", "work of separation": "an error in a change of 1.04 J/m², against a bar of 0.45 and 0.54 for predicting no change"}}, "known_limit": "Against measurements of liquid metals on crystals with a gap, this method's works of separation did worse than predicting no change. They are those of ideal, clean faces, and can be many times the measured ones, above all on diamond, SiC and nitrides.", "warnings": ["Nothing tests how far the two crystals would react in time, or whether this interface could be grown. Other faces, endings or oxygen contents can give very different values."], "caution": "Some of these results are doubtful; see the notes after them.", "substrate": {"formula": "LaAlO3", "space_group": "R-3c", "lattice_lengths_A": [5.35, 5.35, 13.066], "face": "(11-20)", "cells_in_the_ending": 1, "outer_planes_before_relaxing": "O₂, La₂Al₂O at 1.2 Å, O at 1.4 Å, O₄ at 2.6 Å (the cut goes through a plane of O₄, and leaves it partly filled, with O₂)", "on_the_relaxed_bare_face": "each element's outermost atom lies at a depth of 0.0 Å for O, 0.9 Å for La and 1.1 Å for Al", "hse06_gap_eV": 5.24, "r2scan_rvv10_gap_without_spin_orbit_coupling_eV": 4.34, "spin_orbit_coupling_included": true, "bare_ionisation_energy_eV": 7.54, "bare_electron_affinity_eV": 2.3}, "film": {"formula": "LaTe", "space_group": "Fm-3m", "lattice_lengths_A": [6.466, 6.466, 6.466], "face": "(100)", "cells_in_the_ending": 1, "outer_planes_before_relaxing": "LaTe, LaTe at 3.2 Å", "on_the_relaxed_bare_face": "each element's outermost atom lies at a depth of 0.0 Å for Te and 0.5 Å for La", "note": "The lattice lengths are the unstrained crystal's, and the bare levels the strained film's.", "bare_work_function_eV": 2.95}, "fit": "6 cells of LaTe(100) on 3 of LaAlO₃(11-20), with [011] along [1-102], in 121.1 Å² and 258 atoms; the film is strained by +1.1% and −4.5% in the plane and +0.5% along its normal", "values": {"electron_barrier_eV": 0.67, "hole_barrier_eV": 4.58, "work_of_separation_J_per_m2": 1.08, "shortest_distance_across_A": 2.35, "interface_dipole_eV": -0.02}, "standard_errors": {"work_of_separation_J_per_m2": 0.04, "interface_dipole_eV": 0.05, "shortest_distance_across_A": 0.01}, "definitions": {"electron_barrier_eV": "The substrate's conduction edge less the Fermi level.", "hole_barrier_eV": "The Fermi level less the substrate's valence edge.", "work_of_separation_J_per_m2": "The energy to part the interface into two relaxed slabs, with the film still strained.", "shortest_distance_across_A": "The shortest distance between an atom of the substrate and one of the film.", "interface_dipole_eV": "How far joining raises the film's levels against the substrate's, from where a common vacuum level puts them.", "standard_errors": "Rough allowances for tied endings, a field in a slab, charge in r²SCAN's bands or a semimetal's gap on the k-mesh. They aren't statistical, and leave out the method's own error."}, "search": ["the learned potential PET-MAD, with D3's dispersion, relaxed 30 placings of 3 pairs of endings, and has a work of separation of 1.26 J/m² for this one", "LaAlO₃ ends, before relaxing and in one cell of its face, in O₂, La₂Al₂O at 1.2 Å, O at 1.4 Å, O₄ at 2.6 Å (the cut goes through a plane of O₄, and leaves it partly filled, with O₂)", "LaTe ends, before relaxing and in one cell of its face, in LaTe, LaTe at 3.2 Å"], "other_endings": ["in the same DFT with LaAlO₃ ending in O₂, La₂Al₂O at 1.4 Å, O at 1.6 Å, O₄ at 2.8 Å (the cut goes through a plane of O₄, and leaves it partly filled, with O₂), which ranks 0.03 J/m² behind: electron barrier 0.66 eV, hole barrier 4.58 eV, dipole −0.11 eV and work of separation 1.16 J/m², with a bare ionisation energy of 7.64 eV for LaAlO₃ and La–O nearest across (its joined cell's furthest atom, of La, moved 0.53 Å)", "in the same DFT with LaAlO₃ ending in O₂, La₂Al₂O at 1.4 Å, O at 1.6 Å, O₄ at 2.8 Å (the cut goes through a plane of O₄, and leaves it partly filled, with O₂), which ranks 0.38 J/m² behind: electron barrier 0.88 eV, hole barrier 4.37 eV, dipole −0.12 eV and work of separation 0.86 J/m², with a bare ionisation energy of 7.44 eV for LaAlO₃ and La–O nearest across (its joined cell's furthest atom, of La, moved 0.63 Å)", "another pair of endings ties with the first, in this ranking or in the potential's alone, so its values could have come first"], "bonding": "shortest distance across 2.35 Å (La–O, the film's atom first); contacts within 1.17 times their covalent radii and 0.7 Å of both atoms' shortest: La–O 6.6 per nm² at 2.35–3.03 Å, Te–La 4.1 per nm² at 3.28–3.71 Å", "structure": {"cell_A": [[5.319, 7.558, 0.0], [-10.699, 7.558, 0.0], [0.0, 0.0, 44.8]], "symbols": "O O O La La Al Al O O O O O O La La Al Al O O O O O O La La Al Al O O O O O O La La Al Al O O O O O O La La Al Al O O O O O O La La Al Al O O O O O O La La Al Al O O O O O O La La Al Al O O O O O O La La Al Al O O O O O O La La Al Al O O O O O O La La Al Al O O O O O O La La Al Al O O O O O O La La Al Al O O O O O O La La Al Al O O O O O O La La Al Al O O O O O O La La Al Al O O O O O O La La Al Al O O O O O O La La Al Al O O O O O O La La Al Al O O O O O O La La Al Al O O O O O O La La Al Al O O O La Te La Te La Te La Te La Te La Te La Te La Te La Te La Te La Te La Te La Te La Te La Te La Te La Te La Te La Te La Te La Te La Te La Te La Te", "substrate_atoms": 210, "positions_from_the_learned_potential_A": [[-3.7, 11.32, 7.25], [-1.7, 7.58, 7.26], [-5.35, 5.67, 8.16], [-8.03, 5.67, 8.18], [-2.7, 9.45, 8.22], [-5.57, 7.54, 8.35], [-5.14, 3.8, 8.34], [-0.03, 9.45, 8.28], [-1.47, 11.38, 9.36], [-9.26, 7.51, 9.36], [-6.55, 7.5, 9.86], [-4.18, 11.39, 9.85], [-2.69, 9.45, 10.84], [-0.03, 9.45, 10.95], [-5.35, 5.67, 10.97], [-2.7, 11.33, 10.94], [-8.03, 7.57, 10.94], [-2.71, 13.23, 11.03], [-4.14, 7.64, 12.16], [-1.25, 11.26, 12.16], [-3.9, 11.25, 12.42], [-1.49, 7.64, 12.42], [-5.35, 5.67, 13.47], [-2.71, 13.23, 13.62], [-2.7, 9.45, 13.62], [-5.36, 7.56, 13.62], [-0.03, 11.34, 13.62], [-0.03, 9.45, 13.77], [-1.44, 11.44, 14.88], [-9.29, 7.45, 14.88], [-6.62, 7.45, 15.03], [-4.11, 11.44, 15.03], [-2.7, 9.45, 16.14], [-0.03, 9.45, 16.29], [-5.35, 5.67, 16.29], [-2.7, 11.34, 16.29], [-8.03, 7.56, 16.29], [-2.71, 13.23, 16.44], [-4.1, 7.66, 17.56], [-1.29, 11.23, 17.56], [-3.96, 11.23, 17.71], [-1.43, 7.66, 17.71], [-5.35, 5.67, 18.82], [-2.71, 13.23, 18.97], [-2.7, 9.45, 18.97], [-5.36, 7.56, 18.97], [-0.03, 11.34, 18.97], [-0.03, 9.45, 19.12], [-1.46, 11.4, 20.22], [-9.27, 7.5, 20.23], [-6.59, 7.51, 20.47], [-4.13, 11.4, 20.45], [-2.66, 9.46, 21.7], [-0.03, 9.45, 21.56], [-5.33, 5.71, 21.6], [-2.68, 11.39, 21.64], [-8.05, 7.56, 21.65], [-8.01, 5.7, 21.75], [-4.14, 7.55, 22.85], [-1.22, 11.42, 22.79], [-3.88, 11.38, 23.23], [-1.49, 7.5, 23.26], [-5.22, 5.72, 24.64], [-8.04, 5.71, 24.36], [-2.62, 9.53, 24.28], [-5.14, 7.65, 24.37], [-0.12, 11.36, 24.19], [-5.31, 9.5, 24.32], [-1.42, 11.4, 25.42], [-9.22, 7.54, 25.47], [1.66, 3.76, 7.25], [-7.04, 7.58, 7.26], [-5.37, 13.23, 8.16], [2.65, 5.67, 8.18], [-8.04, 9.45, 8.22], [5.11, 7.54, 8.35], [-5.16, 11.36, 8.34], [-5.36, 9.45, 8.28], [-6.81, 11.38, 9.36], [1.41, 7.51, 9.36], [4.13, 7.5, 9.86], [1.18, 3.83, 9.85], [-8.03, 9.45, 10.84], [-5.36, 9.45, 10.95], [-5.37, 13.23, 10.97], [-8.04, 11.33, 10.94], [2.65, 7.57, 10.94], [2.65, 5.67, 11.03], [-9.48, 7.64, 12.16], [-6.59, 11.26, 12.16], [1.46, 3.69, 12.42], [-6.83, 7.64, 12.42], [-5.38, 13.23, 13.47], [2.65, 5.67, 13.62], [-8.03, 9.45, 13.62], [5.32, 7.56, 13.62], [-5.37, 11.34, 13.62], [-5.36, 9.45, 13.77], [-6.78, 11.44, 14.88], [1.39, 7.45, 14.88], [4.06, 7.45, 15.03], [1.25, 3.89, 15.03], [-8.03, 9.45, 16.14], [-5.36, 9.45, 16.29], [-5.38, 13.23, 16.29], [2.66, 3.78, 16.29], [2.65, 7.56, 16.29], [2.65, 5.67, 16.44], [-9.44, 7.66, 17.56], [-6.63, 11.23, 17.56], [1.4, 3.67, 17.71], [-6.77, 7.66, 17.71], [-5.38, 13.23, 18.82], [2.65, 5.67, 18.97], [-8.03, 9.45, 18.97], [5.32, 7.56, 18.97], [-5.37, 11.34, 18.97], [-5.36, 9.45, 19.12], [-6.8, 11.39, 20.22], [1.41, 7.49, 20.22], [4.07, 7.5, 20.45], [1.22, 3.82, 20.47], [-8.04, 9.45, 21.69], [-5.36, 9.44, 21.62], [-5.38, 13.23, 21.61], [-8.02, 11.34, 21.65], [2.63, 7.5, 21.64], [2.65, 5.64, 21.75], [-9.47, 7.57, 22.82], [-6.6, 11.32, 22.82], [1.41, 3.78, 23.36], [-6.78, 7.55, 23.36], [-5.38, 13.23, 24.28], [2.67, 5.63, 24.35], [-8.04, 9.45, 24.43], [-10.59, 7.55, 24.24], [-5.49, 11.34, 24.24], [-0.06, 1.83, 24.31], [-6.87, 11.34, 25.47], [1.38, 7.51, 25.42], [-3.68, 3.76, 7.25], [3.64, 7.58, 7.26], [-0.01, 5.67, 8.16], [-2.69, 5.67, 8.18], [2.64, 9.45, 8.22], [-0.23, 7.54, 8.35], [0.2, 3.8, 8.34], [-0.01, 1.89, 8.28], [-1.45, 3.82, 9.36], [-3.92, 7.51, 9.36], [-1.21, 7.5, 9.86], [-4.16, 3.83, 9.85], [-2.67, 1.89, 10.84], [-0.0, 1.89, 10.95], [-0.01, 5.67, 10.97], [-2.68, 3.77, 10.94], [-2.69, 7.57, 10.94], [-2.69, 5.67, 11.03], [1.2, 7.64, 12.16], [-1.23, 3.7, 12.16], [-3.88, 3.69, 12.42], [3.85, 7.64, 12.42], [-0.02, 5.67, 13.47], [-2.68, 5.67, 13.62], [2.64, 9.45, 13.62], [-0.02, 7.56, 13.62], [-0.01, 3.78, 13.62], [-0.01, 1.89, 13.77], [-1.42, 3.89, 14.88], [-3.95, 7.45, 14.88], [-1.28, 7.45, 15.03], [-4.09, 3.89, 15.03], [2.64, 9.45, 16.14], [-0.01, 1.89, 16.29], [-0.02, 5.67, 16.29], [-2.68, 3.78, 16.29], [-2.69, 7.56, 16.29], [-2.68, 5.67, 16.44], [1.24, 7.66, 17.56], [-1.27, 3.67, 17.56], [-3.94, 3.67, 17.71], [3.91, 7.66, 17.71], [-0.02, 5.67, 18.82], [-2.68, 5.67, 18.97], [2.64, 9.45, 18.97], [-0.02, 7.56, 18.97], [-0.01, 3.78, 18.97], [-0.01, 1.89, 19.12], [-1.44, 3.83, 20.24], [-3.93, 7.5, 20.24], [-1.25, 7.5, 20.46], [-4.12, 3.84, 20.45], [2.61, 9.44, 21.69], [-0.01, 1.9, 21.62], [-0.04, 5.63, 21.6], [-2.67, 3.81, 21.67], [-2.7, 7.53, 21.68], [-2.68, 5.67, 21.73], [1.16, 7.47, 22.79], [-1.23, 3.78, 22.85], [-3.88, 3.84, 23.25], [3.83, 7.52, 23.23], [-0.14, 5.61, 24.66], [-2.69, 5.67, 24.49], [2.57, 9.37, 24.26], [0.07, 7.55, 24.19], [-0.24, 3.69, 24.37], [-0.02, 9.45, 24.19], [-1.76, 3.52, 25.47], [-3.62, 7.8, 25.47], [-0.05, 9.44, 37.11], [-3.16, 8.81, 37.55], [-3.16, 8.81, 34.19], [-0.04, 9.44, 34.02], [-0.03, 9.44, 30.92], [-3.13, 8.78, 30.96], [-3.27, 8.69, 27.81], [-0.06, 9.42, 27.72], [3.52, 6.92, 37.11], [0.4, 6.29, 37.55], [0.41, 6.29, 34.19], [3.52, 6.92, 34.02], [3.58, 6.94, 30.85], [0.43, 6.27, 30.73], [0.45, 6.36, 27.29], [3.58, 6.95, 27.52], [-3.62, 11.96, 37.11], [-6.73, 11.33, 37.55], [-6.73, 11.33, 34.19], [-3.61, 11.96, 34.02], [-3.67, 11.89, 30.84], [-6.76, 11.34, 30.98], [-6.71, 11.31, 27.8], [-3.66, 11.9, 27.49], [-2.71, 5.66, 37.11], [-5.82, 5.03, 37.55], [-5.82, 5.03, 34.19], [-2.7, 5.66, 34.02], [-2.72, 5.63, 30.96], [-5.85, 5.03, 30.73], [-5.83, 4.93, 27.32], [-2.69, 5.65, 27.8], [0.86, 3.14, 37.11], [-2.26, 2.51, 37.55], [-2.25, 2.51, 34.19], [0.86, 3.14, 34.02], [0.85, 3.07, 30.81], [-2.25, 2.5, 30.96], [-2.17, 2.6, 27.8], [0.94, 3.17, 27.4], [-6.28, 8.18, 37.11], [-9.39, 7.55, 37.55], [-9.38, 7.55, 34.19], [-6.27, 8.18, 34.02], [-6.25, 8.21, 30.8], [-9.34, 7.51, 30.98], [-9.4, 7.53, 27.8], [-6.35, 8.12, 27.37]], "relaxed_positions_A": [[-3.7, 11.32, 7.25], [-1.7, 7.58, 7.26], [-5.35, 5.67, 8.16], [-8.03, 5.67, 8.18], [-2.7, 9.45, 8.22], [-5.57, 7.54, 8.35], [-5.14, 3.8, 8.34], [-0.03, 9.45, 8.28], [-1.47, 11.38, 9.36], [-9.26, 7.51, 9.36], [-6.55, 7.5, 9.86], [-4.18, 11.39, 9.85], [-2.69, 9.45, 10.84], [-0.03, 9.45, 10.95], [-5.35, 5.67, 10.97], [-2.7, 11.33, 10.94], [-8.03, 7.57, 10.94], [-2.71, 13.23, 11.03], [-4.14, 7.64, 12.16], [-1.25, 11.26, 12.16], [-3.9, 11.25, 12.42], [-1.49, 7.64, 12.42], [-5.35, 5.67, 13.47], [-2.71, 13.23, 13.62], [-2.7, 9.45, 13.62], [-5.36, 7.56, 13.62], [-0.03, 11.34, 13.62], [-0.03, 9.45, 13.77], [-1.44, 11.44, 14.88], [-9.29, 7.45, 14.88], [-6.62, 7.45, 15.03], [-4.11, 11.44, 15.03], [-2.7, 9.45, 16.14], [-0.03, 9.45, 16.29], [-5.35, 5.67, 16.29], [-2.7, 11.34, 16.29], [-8.03, 7.56, 16.29], [-2.71, 13.23, 16.44], [-4.1, 7.66, 17.56], [-1.29, 11.23, 17.56], [-3.96, 11.23, 17.71], [-1.43, 7.66, 17.71], [-5.35, 5.67, 18.82], [-2.71, 13.23, 18.97], [-2.7, 9.45, 18.97], [-5.36, 7.56, 18.97], [-0.03, 11.34, 18.97], [-0.03, 9.45, 19.12], [-1.49, 11.41, 20.18], [-9.24, 7.48, 20.18], [-6.57, 7.5, 20.45], [-4.14, 11.41, 20.44], [-2.66, 9.47, 21.63], [-0.03, 9.45, 21.61], [-5.32, 5.69, 21.68], [-2.67, 11.38, 21.65], [-8.03, 7.56, 21.65], [-8.01, 5.69, 21.73], [-4.17, 7.6, 22.78], [-1.19, 11.39, 22.79], [-3.88, 11.36, 23.22], [-1.5, 7.5, 23.18], [-5.32, 5.78, 24.44], [-8.01, 5.68, 24.36], [-2.58, 9.5, 24.28], [-5.16, 7.66, 24.3], [-0.06, 11.35, 24.26], [-5.35, 9.51, 24.28], [-1.49, 11.41, 25.38], [-9.19, 7.54, 25.43], [1.66, 3.76, 7.25], [-7.04, 7.58, 7.26], [-5.37, 13.23, 8.16], [2.65, 5.67, 8.18], [-8.04, 9.45, 8.22], [5.11, 7.54, 8.35], [-5.16, 11.36, 8.34], [-5.36, 9.45, 8.28], [-6.81, 11.38, 9.36], [1.41, 7.51, 9.36], [4.13, 7.5, 9.86], [1.18, 3.83, 9.85], [-8.03, 9.45, 10.84], [-5.36, 9.45, 10.95], [-5.37, 13.23, 10.97], [-8.04, 11.33, 10.94], [2.65, 7.57, 10.94], [2.65, 5.67, 11.03], [-9.48, 7.64, 12.16], [-6.59, 11.26, 12.16], [1.46, 3.69, 12.42], [-6.83, 7.64, 12.42], [-5.38, 13.23, 13.47], [2.65, 5.67, 13.62], [-8.03, 9.45, 13.62], [5.32, 7.56, 13.62], [-5.37, 11.34, 13.62], [-5.36, 9.45, 13.77], [-6.78, 11.44, 14.88], [1.39, 7.45, 14.88], [4.06, 7.45, 15.03], [1.25, 3.89, 15.03], [-8.03, 9.45, 16.14], [-5.36, 9.45, 16.29], [-5.38, 13.23, 16.29], [2.66, 3.78, 16.29], [2.65, 7.56, 16.29], [2.65, 5.67, 16.44], [-9.44, 7.66, 17.56], [-6.63, 11.23, 17.56], [1.4, 3.67, 17.71], [-6.77, 7.66, 17.71], [-5.38, 13.23, 18.82], [2.65, 5.67, 18.97], [-8.03, 9.45, 18.97], [5.32, 7.56, 18.97], [-5.37, 11.34, 18.97], [-5.36, 9.45, 19.12], [-6.83, 11.41, 20.18], [1.44, 7.48, 20.17], [4.09, 7.49, 20.44], [1.2, 3.84, 20.45], [-8.04, 9.45, 21.59], [-5.36, 9.45, 21.64], [-5.38, 13.23, 21.64], [-8.04, 11.34, 21.65], [2.62, 7.51, 21.65], [2.64, 5.65, 21.73], [-9.5, 7.58, 22.77], [-6.57, 11.32, 22.78], [1.46, 3.73, 23.28], [-6.83, 7.61, 23.27], [-5.38, 13.23, 24.25], [2.64, 5.65, 24.36], [-8.04, 9.45, 24.45], [-10.57, 7.55, 24.22], [-5.5, 11.34, 24.22], [-0.01, 1.83, 24.28], [-6.88, 11.35, 25.43], [1.43, 7.48, 25.38], [-3.68, 3.76, 7.25], [3.64, 7.58, 7.26], [-0.01, 5.67, 8.16], [-2.69, 5.67, 8.18], [2.64, 9.45, 8.22], [-0.23, 7.54, 8.35], [0.2, 3.8, 8.34], [-0.01, 1.89, 8.28], [-1.45, 3.82, 9.36], [-3.92, 7.51, 9.36], [-1.21, 7.5, 9.86], [-4.16, 3.83, 9.85], [-2.67, 1.89, 10.84], [-0.0, 1.89, 10.95], [-0.01, 5.67, 10.97], [-2.68, 3.77, 10.94], [-2.69, 7.57, 10.94], [-2.69, 5.67, 11.03], [1.2, 7.64, 12.16], [-1.23, 3.7, 12.16], [-3.88, 3.69, 12.42], [3.85, 7.64, 12.42], [-0.02, 5.67, 13.47], [-2.68, 5.67, 13.62], [2.64, 9.45, 13.62], [-0.02, 7.56, 13.62], [-0.01, 3.78, 13.62], [-0.01, 1.89, 13.77], [-1.42, 3.89, 14.88], [-3.95, 7.45, 14.88], [-1.28, 7.45, 15.03], [-4.09, 3.89, 15.03], [2.64, 9.45, 16.14], [-0.01, 1.89, 16.29], [-0.02, 5.67, 16.29], [-2.68, 3.78, 16.29], [-2.69, 7.56, 16.29], [-2.68, 5.67, 16.44], [1.24, 7.66, 17.56], [-1.27, 3.67, 17.56], [-3.94, 3.67, 17.71], [3.91, 7.66, 17.71], [-0.02, 5.67, 18.82], [-2.68, 5.67, 18.97], [2.64, 9.45, 18.97], [-0.02, 7.56, 18.97], [-0.01, 3.78, 18.97], [-0.01, 1.89, 19.12], [-1.48, 3.83, 20.18], [-3.89, 7.51, 20.18], [-1.24, 7.5, 20.43], [-4.13, 3.84, 20.43], [2.61, 9.43, 21.63], [-0.01, 1.89, 21.64], [-0.06, 5.65, 21.67], [-2.68, 3.81, 21.66], [-2.69, 7.53, 21.66], [-2.69, 5.67, 21.67], [1.14, 7.5, 22.78], [-1.2, 3.74, 22.78], [-3.87, 3.83, 23.17], [3.83, 7.54, 23.22], [-0.06, 5.56, 24.45], [-2.69, 5.66, 24.6], [2.53, 9.4, 24.28], [0.02, 7.54, 24.25], [-0.21, 3.68, 24.3], [-0.03, 9.44, 24.17], [-1.66, 3.55, 25.41], [-3.71, 7.79, 25.42], [-0.04, 9.44, 37.17], [-3.16, 8.81, 37.61], [-3.15, 8.81, 34.25], [-0.04, 9.44, 34.08], [-0.03, 9.44, 30.97], [-3.17, 8.8, 30.94], [-3.17, 8.65, 27.67], [-0.04, 9.43, 27.82], [3.52, 6.92, 37.17], [0.41, 6.29, 37.61], [0.41, 6.29, 34.25], [3.53, 6.92, 34.08], [3.56, 6.9, 30.87], [0.42, 6.28, 30.81], [0.41, 6.42, 27.3], [3.59, 6.98, 27.56], [-3.61, 11.96, 37.17], [-6.72, 11.33, 37.61], [-6.72, 11.33, 34.25], [-3.6, 11.96, 34.08], [-3.63, 11.97, 30.88], [-6.7, 11.34, 31.02], [-6.74, 11.34, 27.78], [-3.65, 11.9, 27.55], [-2.7, 5.66, 37.17], [-5.82, 5.03, 37.61], [-5.81, 5.03, 34.25], [-2.7, 5.66, 34.08], [-2.7, 5.65, 31.01], [-5.82, 5.04, 30.81], [-5.78, 4.9, 27.31], [-2.69, 5.66, 27.88], [0.86, 3.14, 37.17], [-2.25, 2.51, 37.61], [-2.25, 2.51, 34.25], [0.87, 3.14, 34.08], [0.93, 3.11, 30.83], [-2.21, 2.51, 30.94], [-2.23, 2.67, 27.67], [0.92, 3.19, 27.45], [-6.27, 8.18, 37.17], [-9.38, 7.55, 37.61], [-9.38, 7.55, 34.25], [-6.26, 8.18, 34.08], [-6.32, 8.21, 30.83], [-9.39, 7.54, 31.02], [-9.35, 7.55, 27.78], [-6.3, 8.13, 27.45]], "largest_force_eV_per_A": 0.059}, "notes_on_the_results": {"warnings": ["LaAlO₃'s bare levels, and so the dipole, are those of its partly filled plane, and may be far from a real surface's. So may the line-up, where the crystals hardly bond."]}, "run_times": ["structure search with the learned potential PET-MAD and D3 (258 atoms): 774 s on 16 vCPUs (Intel Xeon).", "r²SCAN+rVV10 potentials and edges of a bulk crystal in our DFT code (10 atoms): 9 s on 16 vCPUs (Intel Xeon).", "HSE06 band edges of a bulk crystal in our DFT code (10 atoms): 6 s on 16 vCPUs (AMD EPYC).", "r²SCAN+rVV10 relaxation of a slab in our DFT code, 8 runs (48 to 258 atoms): 41 to 3,827 s each on 16 vCPUs (AMD EPYC, Intel Xeon).", "r²SCAN+rVV10 single point of a slab in our DFT code, 3 runs (258 atoms): 512 to 1,399 s each on 60 vCPUs (AMD EPYC, Intel Xeon).", "r²SCAN+rVV10 single point of a slab in our DFT code, 4 runs (48 to 210 atoms): 76 to 873 s each on 16 vCPUs (Intel Xeon)."]}